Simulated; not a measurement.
{"formula": "Mn4FeCo10Si5", "space_group": "R-3m", "property": "orbital make-up of the electronic states", "method": {"name": "r²SCAN, with Löwdin's projections of the states", "program": "our DFT code", "known_error": "In our tests on 61 crystals, our DFT code and VASP agreed within 0.05 eV on a centre and 1 point on a share nine times in ten, but another choice of orbitals often changes a share by 10 to 60% of itself, and typically moves a centre by 0.1 eV, or by 0.3 for an early metal's d and 0.7 for a metal's p."}, "notes": ["Our DFT code projects the states on free atoms' orbitals, made orthogonal by Löwdin's method, and our own script averages over energy, so counts and shares are approximate.", "A shell's centre is the mean energy of the middle 80% of its filled states, over all its element's atoms, and its marks are the means around their 10% and 90% points. Its count includes its share of the bonds, so a formally empty shell has one too.", "Energies are from the Fermi level, and states are counted down to −12 eV, or −17 for Si 3p. A shell may have gaps between its marks, so its centre is a mean and needn't be a level. Weight in a distant band can pull a mark far out, and the centre too.", "Densities of states are of both spins, and are converged to about 5%, except beside narrow peaks and in dips. Those at the Fermi level are averaged over about 0.1 eV, so beside a steep edge they take in its tail.", "The rest of the states lies in shells that aren't named, such as most elements' outer s, or in no orbital, as between the atoms. Most metals' empty p shells aren't projected on, so their neighbours' counts and shares take in part of that weight.", "The remaining notes are on the crystal's structure and ground state.", "r²SCAN can give a metal moments that are too large, or that the real one lacks, and can choose the wrong order."], "values": {"filled_shells": {"Mn 3d": {"electrons_per_atom": 5.8, "centre_eV": -2.55, "lower_mark_eV": -5.0, "upper_mark_eV": -1.0}, "Fe 3d": {"electrons_per_atom": 6.6, "centre_eV": -3.64, "lower_mark_eV": -5.7, "upper_mark_eV": -1.8}, "Co 3d": {"electrons_per_atom": 8.0, "centre_eV": -2.33, "lower_mark_eV": -4.6, "upper_mark_eV": -1.0}, "Si 3p": {"electrons_per_atom": 3.2, "centre_eV": -4.84, "lower_mark_eV": -6.9, "upper_mark_eV": -1.9}}, "states_at_the_fermi_level_per_eV_per_atom": 0.24, "mean_states_per_eV_per_atom_in_ranges_from_the_fermi_level": {"−1.5 to 0 eV": 1.09, "−0.3 to 0 eV": 0.27, "0 to 0.3 eV": 0.21, "0 to 1.5 eV": 0.36}, "shares_at_the_fermi_level_percent": {"Co 3d": 42, "Mn 3d": 25, "Si 3p": 18, "Fe 3d": 1, "the rest": 14}, "states_at_the_fermi_level_per_eV_per_atom_of_its_element": {"Mn 3d": 0.3, "Fe 3d": 0.066, "Co 3d": 0.2, "Si 3p": 0.17}}, "structure": {"cell": {"a": 3.951, "c": 48.388}, "sites": [["Mn", "6c", 0, 0, 0.2], ["Mn", "6c", 0, 0, 0.4], ["Fe", "3a", 0, 0, 0], ["Co", "6c", 0, 0, 0.0493], ["Co", "6c", 0, 0, 0.15], ["Co", "6c", 0, 0, 0.25], ["Co", "6c", 0, 0, 0.3493], ["Co", "6c", 0, 0, 0.45], ["Si", "3b", 0, 0, 0.5], ["Si", "6c", 0, 0, 0.1001], ["Si", "6c", 0, 0, 0.2993]], "relaxed_in": "r²SCAN", "starting_structure": "a guess, made by putting other elements into another crystal's structure, and relaxing or resizing it with learned potentials"}, "ground_state": {"method": "r²SCAN", "program": "our DFT code", "energy_above_hull_meV_per_atom": 0, "magnetic_order": "ferromagnetic"}, "notes_on_the_results": {"notes": ["Within 1.5 eV of the Fermi level the density of states, per eV and atom and averaged over about 0.1 eV, is highest (2.89) at −1.40 eV. It stays above half of that from −2.08 to −1.02 eV, which reaches beyond those 1.5 eV. Within 1.5 eV of the Fermi level it is lowest (0.17) at +0.65 eV."]}, "run_times": {"this_property": ["Our DFT code, r²SCAN single point with density of states (20 atoms, 10×10×10 k-mesh, 19×19×19 k-mesh for the density of states, spin-polarised): 5.8 min on 16 vCPUs (AMD EPYC)."]}}